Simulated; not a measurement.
{"reaction": "WF6 + Al(C2H5)3 → W(C2H5)F5 + Al(C2H5)2F", "what": "Exchange of ligands in the gas: F on W changes places with C2H5 on the Al of Al(C2H5)3.", "about": "One reaction of two uncharged molecules in the gas. The first is a precursor for atomic layer or chemical vapour deposition, a fragment of one or the product of its earlier exchanges, and the other a co-reactant, etchant, by-product or radical that it may meet. Such reactions run where doses overlap, and are only analogues of those on a surface. The reaction was listed by rule, so the same pair may react faster in another way, and its molecules may never have been made. Each is taken as a monomer, though some, such as BH3 and many of Al's, dimerise. Formulas show which atoms are joined, and no multiple bonds.", "method": {"program": "PySCF 2.15.1, in Gaussian basis sets with density fitting. Elements beyond Kr have scalar-relativistic core potentials, and lighter ones no relativity.", "search": "The learned potential OrbMol-v2 searched each molecule's shapes, conformers and spins. It sought the path from random guesses with the bonds half made, and by drawing the free molecules together, and followed each saddle down on both sides. Isomers of one complex are taken to interconvert freely.", "structures": "The lowest few forms of each molecule and the lowest path's saddles were relaxed in ωB97X-D3(BJ), in def2-TZVP with def2-SVP on C and H. So were that path's intermediates, and the reactants' complex and the deepest one where the potential binds them by over 34 kJ/mol, in one whole spin. That functional also gave the harmonic vibrations (by finite differences), the dipoles, the Mayer bond orders and the Hirshfeld charges, whose free atoms are spherical, spin-restricted Hartree–Fock ones.", "energies": "Single points on those structures in def2-TZVPD, with no counterpoise correction. ωB97M-V is the main method, and each molecule has the spin that is lowest in it. Open shells are unrestricted, and so is a singlet saddle, pair's complex or molecule with a partly filled d shell, where ωB97X-D3(BJ) finds that lower. Those states were tested for stability only in that functional, from which the others start. The d⁰ molecules of Cr, Ru and Os were tested too, unless a doubt says otherwise, but are taken as open shells only where all four functionals prefer that by 8 kJ/mol or more, since exact exchange favours it. Other singlet molecules are restricted and untested. r²SCAN has no exact exchange, and usually puts barriers too low. Spin–orbit coupling is left out, but for the levels of free O, OH and halogen atoms, which are from separate first-order PBE0 runs in our DFT code.", "CCSD(T)": "On restricted Hartree–Fock orbitals with a frozen core, in def2-TZVPP, plus MP2's change on going to def2-QZVPP. It isn't extrapolated to a complete basis. Transition metals' outer s and p shells, and the d shells of Ga to Br and In to I, are correlated in these valence bases with no counterpoise correction, which overbinds their saddles and complexes (by up to 26 kJ/mol, or 39%, in a few tests in MP2).", "thermal_terms": "Ideal gases at 1 bar, of rigid rotors with unscaled harmonic vibrations, each in one conformer. The entropy of modes under about 100 cm⁻¹ is damped by Grimme's formula. All the methods share these terms.", "rates": "Transition-state theory from the free reactants over each saddle, with Eckart's tunnelling. That is in series with their meeting, as hard spheres 5 Å across, and with the products' parting, by detailed balance with such a meeting (or for a single product, with its falling apart at kT/h). They're forward rates, in the limit of high pressure, with any complex in a steady state. An error of 10 kJ/mol changes one eightfold at 300 °C. The shared entropies' error can be tenfold too, and isn't in the spread."}, "known_errors": ["Against measurements on small molecules, ωB97M-V missed three of our five marks. Its reaction enthalpies are off by 7 kJ/mol on average (8%) in 27 cases with no transition metal, which passed, and by 20 (24%) in 14 with one, which missed. Its 16 rates of abstraction are off threefold on average, which passed. Its 12 other rates are off twentyfold, and their changes between like cases by 106%, which missed. The worst are its only two of transition metals: Ti(NMe2)4 with NH3 is ten million times too slow, for no known reason, and Fe(CO)4 with H2, which changes spin, 20,000 times too fast. Its 20 activation energies are off by 7 kJ/mol (42%), which missed. In that order CCSD(T), which lacks that Ti case, is off by 6%, 16%, elevenfold, eightfold and 21%. Four more cases have no calculated rate. Nearly all the rates are of silanes and germanes, and none is of Mo, W, Ru, Rh or Ir, nor of an exchange between centres, a silylation, an addition to an oxo or a transfer of O.", "In 47 random cases with a rate, most of them small, a separate search from other random starts gave one over ten times higher in 1 (2%), by 300,000 times, and over ten times lower in 2.", "DFT refines only the potential's lowest saddle for a stage, unless that fails. "], "molecules": {"WF6": {"spin": "singlet", "reacting_bonds": ["W–F 1.84 Å, order 1.09"], "charges_e": ["W +0.99"], "dipole_D": 0.0, "symmetry_number": 24}, "Al(C2H5)3": {"spin": "singlet", "reacting_bonds": ["Al–C 1.96 Å, order 1.03"], "charges_e": ["Al +0.57"], "dipole_D": 0.0, "symmetry_number": 3}, "W(C2H5)F5": {"spin": "singlet", "reacting_bonds": ["W–C 2.11 Å, order 1.07"], "charges_e": ["W +0.92"], "dipole_D": 2.5, "symmetry_number": 1}, "Al(C2H5)2F": {"spin": "singlet", "reacting_bonds": ["Al–F 1.67 Å, order 1.06"], "charges_e": ["Al +0.63"], "dipole_D": 1.93, "symmetry_number": 1}}, "reaction_enthalpy_at_298_K_kJ_mol": {"ωB97M-V": -47.6, "PW6B95-D3(BJ)": -52.3, "PBE0-D3(BJ)": -45.6, "r²SCAN-D4": -40.7, "CCSD(T)": -57.1, "range": "16.4 kJ/mol, 34% of their mean size", "signs": "agree"}, "of_which_zero_point_kJ_mol": 2.4, "reaction_entropy_at_298_K_J_mol_K": 29.6, "ωB97M-V_reaction_free_energy_at_1_bar_kJ_mol": {"100 °C": -58.7, "200 °C": -61.6, "300 °C": -64.5, "400 °C": -67.4}, "paths": [{"whole_spin": "singlet", "tries": 208, "path": "The lowest found. A lower one may exist.", "stages": [{"imaginary_mode_cm-1": "130i", "enthalpy_over_the_free_reactants_at_298_K_kJ_mol": {"ωB97M-V": 21.3, "PW6B95-D3(BJ)": 7.8, "PBE0-D3(BJ)": 17.0, "r²SCAN-D4": 4.8, "range": "16.5 kJ/mol, 130% of their mean size", "signs": "agree"}, "of_which_zero_point_kJ_mol": 7.5, "entropy_at_298_K_J_mol_K": -179.7, "parting": ["W–F 1.94 Å, order 0.70", "Al–C 2.00 Å, order 0.89"], "forming": ["W–C 3.29 Å, order 0.19", "Al–F 1.97 Å, order 0.31"], "charge_on_the_first_reactants_atoms_e": 0.2, "structure_Å": "W 0.00 0.00 0.00; F 0.93 -0.49 1.49; F 0.58 1.75 0.04; F -1.22 0.80 1.29; F -1.37 0.27 -1.16; F 1.35 -0.03 -1.23; F -0.04 -1.78 -0.44; Al -2.61 -0.30 2.14; C -2.10 -0.20 4.03; H -2.55 0.71 4.46; H -2.61 -1.04 4.55; C -0.60 -0.24 4.35; H -0.40 -0.21 5.43; H -0.07 0.61 3.90; H -0.12 -1.16 3.96; C -4.24 0.59 1.50; H -4.20 1.66 1.77; H -5.07 0.17 2.10; C -4.56 0.44 0.00; H -4.59 -0.62 -0.31; H -5.54 0.88 -0.27; H -3.80 0.94 -0.63; C -2.25 -2.05 1.25; H -3.30 -2.34 1.49; H -2.23 -2.15 0.15; C -1.33 -3.07 1.94; H -1.52 -4.10 1.61; H -0.26 -2.87 1.76; H -1.47 -3.05 3.03"}], "lowest_complexes_found": [{"what": "the products' complex", "enthalpy_over_the_free_reactants_at_298_K_kJ_mol": {"ωB97M-V": -140.4, "PW6B95-D3(BJ)": -146.9, "PBE0-D3(BJ)": -126.1, "r²SCAN-D4": -134.5, "range": "20.8 kJ/mol, 15% of their mean size", "signs": "agree"}, "entropy_at_298_K_J_mol_K": -187.0, "parting": ["W–F 2.13 Å, order 0.45", "Al–C 3.53 Å, order 0.00"], "forming": ["W–C 2.12 Å, order 1.12", "Al–F 1.82 Å, order 0.57"], "other_bonds_between_the_two": ["F–Al 1.82 Å, order 0.56"], "charge_on_the_first_reactants_atoms_e": -0.12}, {"what": "the reactants' complex", "enthalpy_over_the_free_reactants_at_298_K_kJ_mol": {"ωB97M-V": -20.4, "PW6B95-D3(BJ)": -23.5, "PBE0-D3(BJ)": -19.2, "r²SCAN-D4": -22.6, "range": "4.3 kJ/mol, 20% of their mean size", "signs": "agree"}, "entropy_at_298_K_J_mol_K": -145.9, "parting": ["W–F 1.87 Å, order 0.91", "Al–C 1.97 Å, order 1.03"], "forming": ["W–C 4.28 Å, order 0.00", "Al–F 2.28 Å, order 0.11"], "charge_on_the_first_reactants_atoms_e": 0.19}]}], "rates": {"°C": [100, 200, 300, 400], "log10_rate_constant_cm3_per_molecule_and_s": {"ωB97M-V": [-18.8, -18.0, -17.5, -17.1], "PW6B95-D3(BJ)": [-16.9, -16.5, -16.3, -16.0], "PBE0-D3(BJ)": [-18.2, -17.6, -17.1, -16.8], "r²SCAN-D4": [-16.5, -16.2, -16.0, -15.8], "range": [2.3, 1.8, 1.5, 1.3]}, "ωB97M-V_log10_chance_per_collision": [-9.2, -8.5, -8.0, -7.6], "ωB97M-V_limited_at_300_°C_by": "a saddle", "ωB97M-V_tunnelling_factor_at_the_highest_saddle": [1.0, 1.0, 1.0, 1.0]}, "run_times": ["search over shapes, conformers and spins, with the learned potential OrbMol-v2, 4 runs (7 to 22 atoms): 21 to 98 s each on 4 vCPUs (AMD EPYC, Intel Xeon).", "ωB97X-D3(BJ) relaxations and vibrations, and single points in four functionals, in PySCF, 4 runs (7 to 22 atoms): 278 to 856 s each on 8 vCPUs (AMD EPYC, Intel Xeon).", "search for a reaction's path, with the learned potential OrbMol-v2, 2 runs (29 atoms): 784 to 1,390 s each on 16 vCPUs (AMD EPYC, Intel Xeon).", "ωB97X-D3(BJ) saddle search and vibrations, and single points in four functionals, in PySCF (29 atoms): 3,451 s on 16 vCPUs (AMD EPYC).", "ωB97X-D3(BJ) relaxation of a complex, its vibrations, and single points in four functionals, in PySCF, 2 runs (29 atoms): 4,631 to 4,868 s each on 16 vCPUs (AMD EPYC).", "CCSD(T) in a triple-zeta basis, and MP2 in that and a quadruple-zeta one, in PySCF, 2 runs (7 to 16 atoms): 630 to 998 s each on 16 vCPUs (AMD EPYC).", "CCSD(T) in a triple-zeta basis, and MP2 in that and a quadruple-zeta one, in PySCF, 2 runs (13 to 22 atoms): 1,993 to 3,479 s each on 32 vCPUs (AMD EPYC)."]}